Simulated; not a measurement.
{"series": "Pairs of a vacancy of O with a defect on a site of Al in θ-Al2O3, at the charge -1", "what_changes": "the partner", "about": "These values are gathered from the members' own records, and the series may have further members that aren't given here. A pair of members is compared in the methods that have both. The methods disagree on it if two put it in opposite orders, each by more than any stated margin, and it's otherwise too close to tell if one is within that margin. Signs are counted likewise. A percentage is null where the mean size is within the margin. Agreement between methods doesn't show that they're right.", "quantities": [{"quantity": "the relaxation volume with the Fermi level tied to the valence band's edge, in Å³", "methods_and_checks": ["Plane-wave PAW DFT, from supercells' stresses, with each method on its own lattice. Against measurements, and as a share of their mean size, HSE06 missed the volumes of 12 dopants in Si, Ge, GaAs and diamond by 20% on average, the pressure shifts of 16 levels in Si, Ge, GaAs and InP by 19%, and the traceless dipoles of 6 defects in Si and diamond by 26%, with every clear sign right. Most of those levels' shifts are largely the band's own. No other host was checked, and so no oxide or nitride."], "members": [{"member": "Ga on a site of Al", "HSE06": 2.8, "DD-r²SCAN": 2.4, "r²SCAN": 2.7}, {"member": "Hf on a site of Al", "HSE06": 8.4, "DD-r²SCAN": 8.3, "r²SCAN": 8.3}, {"member": "Mg on a site of Al", "HSE06": 2.6, "DD-r²SCAN": 2.5, "r²SCAN": 2.6}, {"member": "Si on a site of Al", "HSE06": 0.0, "DD-r²SCAN": -0.1, "r²SCAN": 0.1}, {"member": "a vacancy of Al", "HSE06": -2.3, "DD-r²SCAN": -2.7, "r²SCAN": -2.6}], "agreement": {"margin": 0.7, "all methods": {"on_each_member's_sign": {"agree": 4, "disagree": 0, "too_close_to_tell": 1}, "on_each_pair's_order": {"agree": 9, "disagree": 0, "too_close_to_tell": 1}}, "DD-r²SCAN against HSE06": {"on_each_member's_sign": {"agree": 4, "disagree": 0, "too_close_to_tell": 1}, "on_each_pair's_order": {"agree": 9, "disagree": 0, "too_close_to_tell": 1}, "mean_difference": -0.22, "mean_absolute_difference_as_percent_of_the_mean_size": 6.8, "mean_absolute_difference_in_changes_between_members_as_percent_of_their_mean_size": 3.7}, "r²SCAN against HSE06": {"on_each_member's_sign": {"agree": 4, "disagree": 0, "too_close_to_tell": 1}, "on_each_pair's_order": {"agree": 9, "disagree": 0, "too_close_to_tell": 1}, "mean_difference": -0.08, "mean_absolute_difference_as_percent_of_the_mean_size": 3.7, "mean_absolute_difference_in_changes_between_members_as_percent_of_their_mean_size": 3.7}}}]}